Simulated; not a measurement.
{"material": "amorphous Si₇₈La₂₂ oxynitride with 12% N", "family": "silicate, aluminate and oxynitride glasses", "design": {"Al": 0, "Mg": 0, "Sr": 0, "La": 22, "Y": 0, "Sc": 0, "Ta": 0, "Ti": 0, "nitrogen": 12}, "nominal_atomic_percent": {"Si": 28.03, "La": 7.91, "O": 56.38, "N": 7.69}, "method": "One small cell of this glass, which a learned potential quenched from the melt. r²SCAN in the DFT code relaxed the atoms without spin, in a cell whose volume the potential had set, and HSE06 was run on the result. A gap lies between a cell's highest filled and lowest empty levels at Γ, so tail and defect states count. The formation energy is from the elements' crystals and O₂ and N₂ molecules, with no correction. The quench is many orders of magnitude faster than any real melt's, and the glass has no hydrogen or pores, so a deposited film may be denser or lighter. This composition may crystallise, unmix or lose nitrogen when it is really melted.", "check_against_measurements": "None of these values has been checked against measurements.", "atoms_in_the_cell": {"La": 6, "N": 6, "O": 44, "Si": 22}, "shows_crystalline_order": false, "formation_energy_ev_per_atom": -2.844, "r2scan_gap_ev": 3.669, "hse06_gap_ev": 4.717, "relaxation": {"converged": true, "steps": 11, "energy_change_ev": -0.115, "largest_force_left_ev_per_angstrom": 0.05}, "structure_from_the_learned_potential": {"cubic_cell_side_angstrom": 10.407, "positions_angstrom": {"La": [[5.692, 0.902, 4.133], [2.824, 10.302, 10.322], [6.084, 8.473, 1.337], [2.256, 9.972, 6.294], [8.774, 3.326, 10.088], [5.962, 4.419, 2.076]], "N": [[6.634, 9.259, 3.622], [5.657, 6.051, 7.428], [6.202, 8.458, 8.684], [8.422, 9.725, 7.686], [8.215, 1.591, 5.979], [8.217, 9.091, 0.188]], "O": [[1.974, 8.09, 5.272], [5.314, 0.229, 0.385], [3.466, 8.5, 1.37], [3.895, 9.972, 8.215], [0.055, 9.88, 1.746], [1.143, 5.489, 5.183], [3.779, 7.141, 8.99], [8.409, 7.962, 5.52], [1.389, 0.622, 8.52], [8.91, 7.287, 8.772], [6.156, 6.813, 4.888], [10.075, 9.939, 5.537], [6.026, 0.129, 6.704], [6.949, 1.342, 8.768], [2.605, 6.063, 0.696], [2.37, 6.65, 3.166], [3.2, 1.049, 4.56], [7.201, 4.256, 6.04], [6.492, 2.666, 0.571], [1.623, 3.3, 3.841], [4.8, 6.447, 2.266], [4.668, 8.365, 6.398], [4.34, 2.14, 9.453], [1.215, 6.327, 8.861], [5.085, 3.446, 7.338], [7.063, 2.903, 3.842], [5.981, 6.357, 10.319], [0.231, 8.209, 7.247], [0.61, 1.702, 6.267], [9.875, 2.018, 1.213], [2.581, 2.659, 7.505], [0.485, 8.614, 9.928], [8.234, 5.017, 1.373], [7.304, 4.25, 8.66], [9.54, 3.654, 4.917], [10.226, 5.21, 2.993], [10.003, 1.264, 3.747], [0.075, 3.028, 8.564], [3.682, 6.079, 5.472], [7.964, 6.847, 3.155], [9.874, 7.278, 1.459], [4.158, 2.683, 2.852], [1.845, 1.27, 2.256], [3.288, 4.564, 9.079]], "Si": [[9.322, 8.867, 6.493], [7.984, 3.181, 5.155], [0.447, 4.379, 4.231], [7.282, 7.853, 4.303], [5.443, 6.877, 8.919], [2.277, 6.609, 4.785], [2.724, 2.144, 3.407], [1.077, 2.057, 7.831], [7.924, 8.652, 8.999], [5.223, 9.354, 7.582], [7.467, 0.699, 7.32], [6.374, 4.499, 7.414], [5.81, 1.566, 10.018], [3.831, 3.237, 8.326], [3.301, 6.952, 1.895], [9.096, 6.082, 2.233], [9.761, 8.763, 0.776], [5.026, 6.795, 6.019], [0.134, 7.533, 8.733], [9.799, 1.13, 5.345], [0.177, 1.043, 2.236], [2.7, 6.01, 9.495]]}}, "structure_relaxed_by_dft": {"cubic_cell_side_angstrom": 10.407, "positions_angstrom": {"La": [[5.71, 0.933, 4.117], [2.833, 10.287, 10.307], [6.065, 8.46, 1.345], [2.276, 9.984, 6.283], [8.811, 3.369, 10.128], [5.914, 4.432, 2.022]], "N": [[6.616, 9.278, 3.622], [5.652, 6.053, 7.424], [6.19, 8.455, 8.696], [8.428, 9.72, 7.718], [8.243, 1.611, 6.021], [8.212, 9.08, 0.209]], "O": [[2.001, 8.095, 5.259], [5.27, 0.228, 0.363], [3.462, 8.479, 1.324], [3.899, 9.993, 8.179], [0.059, 9.861, 1.753], [1.158, 5.494, 5.167], [3.755, 7.155, 8.963], [8.388, 7.985, 5.548], [1.39, 0.59, 8.502], [8.888, 7.275, 8.769], [6.166, 6.825, 4.872], [10.077, 9.946, 5.576], [6.049, 0.124, 6.707], [6.957, 1.328, 8.785], [2.618, 6.034, 0.671], [2.33, 6.67, 3.138], [3.19, 1.06, 4.556], [7.265, 4.291, 6.101], [6.537, 2.595, 0.638], [1.618, 3.301, 3.817], [4.77, 6.437, 2.278], [4.675, 8.368, 6.387], [4.39, 2.209, 9.46], [1.192, 6.311, 8.857], [5.079, 3.457, 7.28], [7.075, 2.934, 3.896], [5.927, 6.335, 10.319], [0.222, 8.184, 7.244], [0.647, 1.707, 6.252], [9.882, 2.0, 1.228], [2.598, 2.618, 7.517], [0.469, 8.596, 9.917], [8.19, 5.069, 1.379], [7.218, 4.203, 8.728], [9.566, 3.64, 4.937], [10.199, 5.194, 2.988], [10.023, 1.232, 3.766], [0.071, 2.989, 8.571], [3.702, 6.096, 5.412], [7.98, 6.913, 3.156], [9.876, 7.265, 1.452], [4.144, 2.678, 2.815], [1.851, 1.253, 2.251], [3.294, 4.585, 9.025]], "Si": [[9.321, 8.868, 6.51], [8.003, 3.203, 5.195], [0.453, 4.38, 4.218], [7.283, 7.886, 4.31], [5.42, 6.87, 8.921], [2.284, 6.618, 4.758], [2.724, 2.141, 3.394], [1.086, 2.043, 7.837], [7.913, 8.646, 9.025], [5.234, 9.349, 7.574], [7.484, 0.7, 7.345], [6.37, 4.497, 7.442], [5.824, 1.571, 10.036], [3.845, 3.245, 8.3], [3.285, 6.942, 1.87], [9.077, 6.099, 2.248], [9.765, 8.752, 0.78], [5.032, 6.794, 6.004], [0.111, 7.514, 8.727], [9.818, 1.134, 5.364], [0.182, 1.025, 2.236], [2.693, 6.017, 9.471]]}}, "run_times": ["a learned potential's quench at 7 K/ps in LAMMPS, 4 melts to a run, 4 runs (398 atoms): 4,233 to 5,279 s each on 4 vCPUs (AMD EPYC).", "a learned potential's quench of 6 small cells in LAMMPS (78 atoms): 196 s on 4 vCPUs (AMD EPYC).", "r²SCAN relaxation, 6 runs (78 atoms): 27 to 103 s each on 16 vCPUs (Intel Xeon).", "r²SCAN single point, 6 runs (78 atoms): 8 to 17 s each on 16 vCPUs (Intel Xeon).", "HSE06 single point, 6 runs (78 atoms): 17 to 45 s each on 16 vCPUs (Intel Xeon)."]}